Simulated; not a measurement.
{"film": "amorphous In–Ga–Zn oxide (In:Ga:Zn = 2:1:3)", "defect": "an added H₂ molecule", "series": "H₂ molecules in amorphous In–Ga–Zn oxide (In:Ga:Zn = 2:1:3), from site to site", "method": "Plane-wave PAW DFT in our DFT code, at the one k-point (¼, ¼, ¼) and at the film's own fixed lattice. r²SCAN found the structures, with the middle of a smooth cutoff at 330 eV in the searches and then at 540 eV. HSE06, DD-PBE0 and HISS are single points at those structures, at 510 eV. DD-PBE0 has 1/ε∞ = 0.26 of exact exchange, by the film's calculated ε∞, and HISS is a double range-separated hybrid. An even number of electrons was relaxed without spin, and then tested for a lower magnetic state in r²SCAN, but in the hybrids only at saddles with a narrow gap. \"HSE06, relaxed\" is no single point, but has each structure converged again in HSE06. At each charge DFT relaxed starting structures about the site, and for a full shell that stayed there a learned potential proposed more. The lowest form at the site was taken, which needn't be the lowest in the cell. Where hops were searched, it then settled, step by step, into any lower minimum that it reaches with its electrons kept, either over less than 0.2 eV or, if that minimum is no hop away, by a way no higher than its lowest hop. Values are for the settled form unless they say otherwise. Only intact H₂ was searched, and a split pair may lie lower. Its turning is treated as a harmonic vibration, which is crude in a wide void. A hop moves an O or H by over 1.5 Å to another site, or changes what an H is bonded to. It keeps any trapped electrons at every minimum and saddle on its way, and in r²SCAN has a barrier back of at least 0.15 eV. Its barrier is r²SCAN's highest saddle over the start, with no zero-point energy or correction for images. Where it has several, those within 0.1 eV of that one were tested too, and some lower ones, as where its prefactor is large. Its rate adds the waiting time over any of them that lengthens the wait by a quarter or more in some method. An untested one may still be the slowest. A rate is along that one way, and counts no time in any minimum but the start. A hop's end may fall further. A single hop may be undone, so these aren't the activation energies of diffusion. Climbing-image nudged elastic bands (NEBs) ran towards the likeliest neighbouring minima. A saddle was sought at each hump, and any that converged was relaxed down both sides, until saddles, or NEBs with no hump, joined the two ends, or a few rounds had run. The lowest hops found are given, with each sort of end in turn. Rates are from harmonic transition-state theory with quantum modes and no thermal expansion, times Skodje and Truhlar's tunnelling factor for a parabolic barrier. A prefactor is one saddle's rate divided by exp(−barrier/kT), so it includes the zero-point energy, which the barrier leaves out. Every method's rate has r²SCAN's prefactor, in which any other mode within 15 cm⁻¹ of zero counts as 15. The modes are the whole cell's, at the lower cutoff. Structures and charges are r²SCAN's. In, Ga and Zn count as bonded to O within 2.65, 2.35 and 2.5 Å, and to H within 2.45, 2.2 and 2.25. A bond to O is broken or made if it passes that by 0.15 Å on both sides. Coordinates are in Å from the O, the vacant site, the H or the middle of two H.", "film's_making": "The film is modelled by 7 cubic, periodic and stoichiometric cells of 162 atoms, with no surface and no hydrogen of their own. A learned potential cooled each from a melt, at 10 K/ps from 1,900 to 700 K, at no pressure. 3 more of this film's cells were dropped for beginning to crystallise. r²SCAN relaxed the cells to zero pressure, though a cube keeps a shear stress of about 1 GPa, and aged them: it put a vacancy (neutral, and +2) or a proton at each O, or a hydride beside each metal atom, relaxed, undid that and relaxed again, and kept any form that was over 0.04 eV lower with no O–O or metal–metal bond. A wider search can still find lower ones. A sputtered or ALD film isn't made so, and its structure may differ.", "known_errors": "At 34 sites r²SCAN's search was repeated with twice the effort and another seed. Of their 50 lowest barriers, 37 stayed within 0.05 eV. The rest moved by a median of 24%, and three several-fold, mostly as the defect began in another form. At the full cutoff and with opposite finite differences, 12 hops' r²SCAN prefactors moved by 0.08 of a decade (root mean square; 20%), but the harmonic approximation itself wasn't tested. Converged again in cells eight times as large, in r²SCAN at the lower cutoff, 61 barriers moved by 0.10 eV (root mean square; 12% of their mean), and most where the defect rearranges the film widely. Nine more had saddles whose filled level lay over r²SCAN's conduction edge or within 0.3 eV of it, and at least four of those ionised. Even with their electrons kept at the defect, the nine fell by 25% on average (17% in HSE06 at those structures), and two by over 75%. At the same structures, 31 r²SCAN barriers differed in VASP by 0.05 eV (root mean square; 6%). Against the RPA at the same structures, 36 barriers of defects with H were on average 12% lower in r²SCAN, and 7 to 8% in HSE06 and DD-PBE0, while HISS's scattered by 12%. For 24 of bare vacancies, the root mean square difference was 5% in HSE06 and DD-PBE0, 10% in r²SCAN and 14% in HISS.", "lab_check": "We found no measured barrier or rate that is known to be this defect's, so these values are unchecked. Models of films' anneals and transistors' drift that were built on like calculations have missed their tests against measurements.", "cell": {"atoms": "In24 Ga12 Zn36 O90", "side_Å": 12.71, "film's_density_g/cm³": 6.06}, "site": "cell 5, site 91, an O that was chosen beside its cell's widest void", "charges": [{"charge": "0", "start": {"hydrogen_is": "H₂", "hydrogen": [{"nearest_O_Å": 2.122, "its_metals": "Zn at 2.23 Å (3 O)", "other_H_Å": 0.753, "Bader_charge_e": 0.02}, {"nearest_O_Å": 2.53, "its_metals": "Zn at 2.23 Å (3 O)", "other_H_Å": 0.753, "Bader_charge_e": -0.03}]}, "search": "33 relaxations at neighbouring places, 29 NEBs and 39 saddles", "hops": [{"hop": "from H₂ to one H on metal and a hydroxyl", "saddles_on_the_way": 2, "H_moves_Å": [0.33, 1.44], "film's_change": {"furthest_move": "Zn by 0.94 Å", "move_over_0.5_Å": "2 Zn and 1 O", "bonds_broken": "1 In–O, 1 Ga–O and 1 Zn–O", "bonds_made": "1 In–O and 1 Zn–O"}, "saddle": {"its_unstable_mode_moves_most": "H", "hydrogen": [{"nearest_O_Å": 2.31, "its_metals": "Zn at 1.76 Å (3 O)", "other_H_Å": 0.878, "Bader_charge_e": -0.34}, {"nearest_O_Å": 1.438, "next_O_Å": 2.55, "between_those_O_Å": 2.83, "nearest_O's_metals": "Ga at 2.04 Å (5 O), In at 2.12 Å (4 O), In at 2.13 Å (6 O)", "other_H_Å": 0.878, "Bader_charge_e": 0.33}], "atoms_within_3.5_Å_of_the_moving_H_xyz": "H 0.00 0.00 0.00; H -0.21 -0.10 0.85; O 0.18 0.05 -1.43; Ga -1.84 0.36 -1.54; O -2.20 -1.18 -0.51; O 2.44 -0.88 0.40; Zn -0.70 -0.04 2.54; In 1.70 -1.42 -1.49; O 1.45 2.31 0.21; O -1.40 2.12 -1.14; In 0.60 2.10 -1.80; Zn 2.01 1.39 1.84; O 0.44 -2.89 1.40; In -1.23 -3.07 -0.06; O 1.24 0.15 3.11; O 0.37 -3.01 -1.45; In 1.99 -1.73 2.30", "imaginary_wavenumber_cm⁻¹": 301}, "end": {"hydrogen_is": "one H on metal and a hydroxyl", "hydrogen": [{"nearest_O_Å": 2.538, "its_metals": "Zn at 1.57 Å (3 O)", "other_H_Å": 1.637, "Bader_charge_e": -0.41}, {"nearest_O_Å": 0.983, "next_O_Å": 2.54, "between_those_O_Å": 2.91, "nearest_O's_metals": "In at 2.14 Å (6 O), In at 2.23 Å (5 O)", "other_H_Å": 1.637, "Bader_charge_e": 0.57}]}, "end_over_the_start_eV": {"r²SCAN": -0.1, "HSE06": -0.11, "DD-PBE0": -0.12, "HISS": -0.09, "HSE06, relaxed": -0.1}, "barrier_eV": {"r²SCAN": 0.41, "HSE06": 0.43, "DD-PBE0": 0.44, "HISS": 0.47, "HSE06, relaxed": 0.44}, "barrier's_range_across_methods": {"eV": 0.06, "percent_of_their_mean": 14}, "zero-point_change_eV": -0.01, "rates": {"100 °C": {"prefactor_THz": 1.8, "log10_of_the_rate_per_second": {"r²SCAN": 6.7, "HSE06": 6.4, "DD-PBE0": 6.4, "HISS": 5.9, "HSE06, relaxed": 6.4}, "range_in_decades": 0.8, "H's_rate_over_D's": 1.6}, "250 °C": {"prefactor_THz": 1.3, "log10_of_the_rate_per_second": {"r²SCAN": 8.1, "HSE06": 7.9, "DD-PBE0": 7.9, "HISS": 7.5, "HSE06, relaxed": 7.9}, "range_in_decades": 0.6, "H's_rate_over_D's": 1.5}, "400 °C": {"prefactor_THz": 0.95, "log10_of_the_rate_per_second": {"r²SCAN": 8.9, "HSE06": 8.8, "DD-PBE0": 8.7, "HISS": 8.4, "HSE06, relaxed": 8.7}, "range_in_decades": 0.4, "H's_rate_over_D's": 1.5}}}, {"hop": "from H₂ to one H on metal and a hydroxyl", "saddles_on_the_way": 2, "H_moves_Å": [0.28, 2.12], "film's_change": {"furthest_move": "Zn by 1.11 Å", "move_over_0.5_Å": "2 Zn", "bonds_broken": "1 Zn–O", "bonds_made": "1 Zn–O"}, "saddle": {"its_unstable_mode_moves_most": "H", "hydrogen": [{"nearest_O_Å": 2.285, "its_metals": "Zn at 1.76 Å (3 O)", "other_H_Å": 0.922, "Bader_charge_e": -0.35}, {"nearest_O_Å": 1.384, "next_O_Å": 2.63, "between_those_O_Å": 2.97, "nearest_O's_metals": "Ga at 1.92 Å (4 O), Zn at 2.12 Å (5 O), In at 2.19 Å (6 O)", "other_H_Å": 0.922, "Bader_charge_e": 0.35}], "atoms_within_3.5_Å_of_the_moving_H_xyz": "H 0.00 0.00 0.00; H 0.28 -0.66 0.58; O -0.39 0.71 -1.12; Ga -0.67 -1.00 -1.94; Zn 0.07 -1.05 2.28; O 2.35 1.18 -0.07; In 1.56 0.93 -2.10; O 1.22 -1.15 -2.25; O -1.29 -2.36 -0.86; O -0.62 0.65 2.72; Zn -1.23 2.07 1.66; Zn -0.91 2.76 -1.20; O -3.07 -0.54 0.97; Zn 2.86 0.26 1.58; O 0.01 3.25 0.60; Ga 1.72 2.70 0.87; O -2.50 2.38 0.22", "imaginary_wavenumber_cm⁻¹": 623}, "end": {"hydrogen_is": "one H on metal and a hydroxyl", "hydrogen": [{"nearest_O_Å": 2.585, "its_metals": "Zn at 1.56 Å (3 O)", "other_H_Å": 2.107, "Bader_charge_e": -0.4}, {"nearest_O_Å": 0.975, "next_O_Å": 2.6, "between_those_O_Å": 2.99, "nearest_O's_metals": "Ga at 1.99 Å (4 O), Zn at 2.26 Å (5 O), In at 2.28 Å (6 O)", "other_H_Å": 2.107, "Bader_charge_e": 0.58}]}, "end_over_the_start_eV": {"r²SCAN": -0.07, "HSE06": -0.04, "DD-PBE0": -0.04, "HISS": 0.06, "HSE06, relaxed": -0.07}, "barrier_eV": {"r²SCAN": 0.46, "HSE06": 0.55, "DD-PBE0": 0.57, "HISS": 0.74, "HSE06, relaxed": 0.53}, "barrier's_range_across_methods": {"eV": 0.28, "percent_of_their_mean": 49}, "zero-point_change_eV": -0.06, "rates": {"100 °C": {"prefactor_THz": 13.0, "log10_of_the_rate_per_second": {"r²SCAN": 6.9, "HSE06": 5.7, "DD-PBE0": 5.5, "HISS": 3.1, "HSE06, relaxed": 6.0}, "range_in_decades": 3.8, "H's_rate_over_D's": 2.3}, "250 °C": {"prefactor_THz": 6.1, "log10_of_the_rate_per_second": {"r²SCAN": 8.4, "HSE06": 7.5, "DD-PBE0": 7.3, "HISS": 5.7, "HSE06, relaxed": 7.7}, "range_in_decades": 2.7, "H's_rate_over_D's": 2.1}, "400 °C": {"prefactor_THz": 3.9, "log10_of_the_rate_per_second": {"r²SCAN": 9.1, "HSE06": 8.5, "DD-PBE0": 8.4, "HISS": 7.1, "HSE06, relaxed": 8.6}, "range_in_decades": 2.1, "H's_rate_over_D's": 1.9}}}, {"hop": "H₂ moves to another place", "saddles_on_the_way": 1, "H_moves_Å": [3.95, 4.07], "film's_change": {"furthest_move": "O by 0.80 Å", "move_over_0.5_Å": "1 O", "bonds_made": "1 Zn–O"}, "saddle": {"its_unstable_mode_moves_most": "H", "hydrogen": [{"nearest_O_Å": 1.783, "its_metals": "Zn at 2.14 Å (4 O), Zn at 2.14 Å (3 O)", "other_H_Å": 0.765, "Bader_charge_e": 0.06}, {"nearest_O_Å": 2.133, "its_metals": "Zn at 2.03 Å (3 O)", "other_H_Å": 0.765, "Bader_charge_e": -0.09}], "atoms_within_3.5_Å_of_the_moving_H_xyz": "H 0.00 0.00 0.00; H -0.20 -0.29 0.68; Zn 1.82 -0.88 0.24; O 1.90 0.90 -0.38; Zn -2.26 0.24 0.57; O -2.00 -0.38 -1.25; Zn 0.66 1.81 -1.46; O -1.34 -0.95 1.88; Zn -0.69 -2.79 0.60; O 1.24 -2.43 1.12; O -1.90 2.01 1.15; O -1.05 2.49 -1.88; Zn 2.36 1.99 1.19; Ga -2.09 1.07 -2.36; O 0.33 -1.88 -2.84; Ga -1.54 -1.73 -2.54", "imaginary_wavenumber_cm⁻¹": 230}, "end": {"hydrogen_is": "H₂", "hydrogen": [{"nearest_O_Å": 1.969, "its_metals": "Zn at 2.19 Å (3 O)", "other_H_Å": 0.755, "Bader_charge_e": 0.06}, {"nearest_O_Å": 2.407, "its_metals": "Zn at 2.22 Å (4 O), Zn at 2.25 Å (3 O)", "other_H_Å": 0.755, "Bader_charge_e": -0.09}]}, "end_over_the_start_eV": {"r²SCAN": 0.57, "HSE06": 0.61, "DD-PBE0": 0.61, "HISS": 0.68, "HSE06, relaxed": 0.58}, "barrier_eV": {"r²SCAN": 1.01, "HSE06": 0.97, "DD-PBE0": 0.96, "HISS": 0.92, "HSE06, relaxed": 0.97}, "barrier's_range_across_methods": {"eV": 0.09, "percent_of_their_mean": 10}, "zero-point_change_eV": 0.05, "rates": {"100 °C": {"prefactor_THz": 0.68, "log10_of_the_rate_per_second": {"r²SCAN": -1.8, "HSE06": -1.2, "DD-PBE0": -1.2, "HISS": -0.6, "HSE06, relaxed": -1.3}, "range_in_decades": 1.2, "H's_rate_over_D's": 1.2}, "250 °C": {"prefactor_THz": 0.87, "log10_of_the_rate_per_second": {"r²SCAN": 2.2, "HSE06": 2.6, "DD-PBE0": 2.6, "HISS": 3.1, "HSE06, relaxed": 2.6}, "range_in_decades": 0.9, "H's_rate_over_D's": 1.3}, "400 °C": {"prefactor_THz": 0.96, "log10_of_the_rate_per_second": {"r²SCAN": 4.4, "HSE06": 4.7, "DD-PBE0": 4.8, "HISS": 5.1, "HSE06, relaxed": 4.7}, "range_in_decades": 0.7, "H's_rate_over_D's": 1.3}}}]}], "note_on_the_runs": "A run of rough relaxations has up to four, with the time of all and the steps of the longest.", "run_times": ["rough r²SCAN relaxations of a search, in our DFT code, 9 runs (164 atoms): 53 to 406 s each on 8 vCPUs (AMD EPYC).", "rough r²SCAN bands, with their saddles and descents, in our DFT code, 29 runs (164 atoms): 177 to 2,075 s each on 8 vCPUs (AMD EPYC, Intel Xeon).", "r²SCAN saddle search and single point, in our DFT code, 3 runs (164 atoms): 181 to 426 s each on 8 vCPUs (AMD EPYC, Intel Xeon).", "single points in HSE06, DD-PBE0, HISS, with the search for lower states, in our DFT code, 4 runs (164 atoms): 40 to 68 s each on one H100.", "HSE06 saddle search and single point, in our DFT code, 3 runs (164 atoms): 30 to 53 s each on one H100.", "r²SCAN relaxation and single point, in our DFT code, 3 runs (164 atoms): 151 to 489 s each on 8 vCPUs (AMD EPYC, Intel Xeon).", "single points in HSE06, DD-PBE0, HISS, with the search for lower states, in our DFT code, 2 runs (164 atoms): 650 to 672 s each on 16 vCPUs (AMD EPYC).", "HSE06 relaxation and single point, in our DFT code, 3 runs (164 atoms): 25 to 34 s each on one H100.", "the whole cell's rough r²SCAN force constants, by finite differences, in our DFT code, 4 runs (164 atoms): 183 to 190 s each on one H100."]}